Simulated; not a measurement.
{"formula": "Lu3O4Br", "space_group": "Cmcm", "property": "band gap", "method": {"name": "HSE06, without phonons or spin–orbit coupling, but for the values that name the coupling", "program": "dft", "known_error": "In our tests on crystals other than halides to which it gave 4 to 6 eV, HSE06 missed 14 measured band gaps by 0.4 eV on average, nearly always too narrow, and 28 edges of absorption by as much, either way."}, "values": {"band_gap_eV": 5.72, "gap_type": "direct", "valence_top_at": "Γ", "conduction_bottom_at": "Γ", "least_direct_gap_eV": 5.72, "band_gap_with_spin_orbit_eV": 5.62}, "structure": {"cell": {"a": 3.989, "b": 11.442, "c": 11.357}, "sites": [["Lu", "4c", 0, 0.3821, 0.25], ["Lu", "8f", 0, 0.3127, 0.6035], ["O", "4c", 0, 0.5671, 0.25], ["O", "4c", 0, 0.8113, 0.25], ["O", "8f", 0, 0.2706, 0.0899], ["Br", "4a", 0, 0, 0]], "relaxed_in": "r²SCAN", "starting_structure": "a guess, made by putting other elements into another crystal's structure, and relaxing or resizing it with learned potentials"}, "ground_state": {"method": "r²SCAN", "program": "dft", "energy_above_hull_meV_per_atom": 10, "band_gap_eV": 4.76, "magnetic_order": "none"}, "notes_on_the_results": {"notes": ["The gap with spin–orbit coupling is HSE06's, less the 0.10 eV that the coupling takes from the gap in r²SCAN on this structure."]}, "run_times": {"this_property": ["HSE06 single point with band energies (16 atoms, 24 k-points, bands at 4 k-points): 32 s on 16 vCPUs (Intel Xeon).", "r²SCAN+SOC single point with band energies (16 atoms, 40 k-points, with a search for the band edges over many further k-points): 34 s on 16 vCPUs (Intel Xeon).", "Together these used 18 vCPU-minutes.", "Of these, the runs added for a study of the band edges with spin–orbit coupling (methods run: r²SCAN+SOC) used 9.1 vCPU-minutes.", "A calculation may also rest on runs that weren't added for it."]}}